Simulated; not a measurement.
{"property": "how strain changes a point defect's energies", "host": "germanium", "formula": "Ge", "defect": "an interstitial Cr", "symbol": "Cr_i", "method": "Plane-wave PAW DFT, in a supercell of 256 sites with one k-point away from Γ, Gaussian smearing of 0.01 eV and no symmetry, at 0 K and without vibrations, dispersion or spin–orbit coupling. Each charge starts from its own lowest site, structure and spin, which a search of many sites, rebonded shapes and random moves had found in r²SCAN and HSE06, without strain. HSE06 relaxed the atoms to 0.005 eV/Å without strain, and to 0.01 at each strain of the series. DD-r²SCAN and r²SCAN each moved the atoms again, without strain. Each method has its own lattice and elastic constants, and its cutoff's middle is 390 eV in HSE06, 570 eV in DD-r²SCAN and 570 eV in r²SCAN. DD-r²SCAN is a dielectric-dependent global hybrid on r²SCAN, whose 5.8% of exact exchange is the inverse of r²SCAN's optical permittivity. Each relaxed cell was searched for lower electronic states, with an open shell's net spin held. A strained one starts from the unstrained structure and magnetic order, so another form may come lower under strain. Dipoles come from the stress less the perfect supercell's, averaged over the defect's own symmetry. Charged formation energies have Kumagai and Oba's correction, with r²SCAN's static permittivity and its slope in the strain. Their dipoles take the band edge's own slope, in place of the program's estimated offset.", "known_error": "Against measurements, and as a share of their mean size, HSE06 missed the volumes of 12 dopants in Si, Ge, GaAs and diamond by 20% on average, the pressure shifts of 16 levels in Si, Ge, GaAs and InP by 19%, and the traceless dipoles of 6 defects in Si and diamond by 26%, with every clear sign right. Most of those levels' shifts are largely the band's own. No other host was checked, and so no oxide or nitride.", "definitions": "Strain and stress are positive in tension. The conventional cell's a lies along x and its b in the plane of x and y, and tensors are listed as xx, yy, zz, yz, xz and xy. The elastic dipole is minus the formation energy's slope in the strain, with the atoms' chemical potentials fixed. The relaxation volume is that energy's slope in the pressure, where 1 Å³ is 6.24 meV/GPa. It's the crystal's change of volume at a fixed number of sites. An atom's listed neighbours are only its nearest, and may leave out bonds that are over about a tenth longer. A charged defect's values depend on where its electrons go, and have the Fermi level tied to the valence band's top unless they name the conduction band. Where a strain splits either edge, dipoles and slopes take its mean, while the series takes the highest valence state and the lowest conduction one. Germanium's gap and conduction edge are taken at L, as in the real crystal, though a method can put Γ lower. Under biaxial strain the crystal is a film on the named plane with a free face, and under uniaxial stress a bar along the named direction with free sides, both by linear elasticity.", "notes": ["In this host relaxation volumes, and the slopes that follow from them, depend on the supercell's size. In r²SCAN a larger supercell changed 9 of 13 tested states' relaxation volumes in this host by 12 to 36%."], "host_crystal": {"space_group": "Fd-3m", "a_b_c_Å": {"HSE06": [5.686, 5.686, 5.686], "DD-r²SCAN": [5.667, 5.667, 5.667], "r²SCAN": [5.676, 5.676, 5.676]}, "volume_per_atom_Å3": {"HSE06": 22.98, "DD-r²SCAN": 22.75, "r²SCAN": 22.86}, "bulk_modulus_GPa": {"HSE06": 72, "DD-r²SCAN": 74, "r²SCAN": 72}, "elastic_constants_in_HSE06_GPa": {"C11": 128, "C12": 44, "C44": 68}, "band_gap_eV": {"HSE06": 0.74, "DD-r²SCAN": 0.67, "r²SCAN": 0.43}, "gap_under_pressure_meV_per_GPa": {"HSE06": 50.6, "DD-r²SCAN": 48.4, "r²SCAN": 46.5}, "dipole_to_add_per_unit_charge_for_the_conduction_band_in_HSE06_eV": [3.7, 3.7, 3.7, 0.0, 0.0, 0.0]}, "states": [{"charge": 1, "net_spin_μB": 5, "structure_in_HSE06": {"point_group_within_0.04_Å": "-43m", "in_words": "One Cr lies between the sites, with 4 Ge at 2.58 Å and 6 Ge at 2.88 Å. The largest moments, in μB, are 3.98 on Cr.", "nearest_atoms_Å": ["Cr 0.00 0.00 0.00", "Ge 1.49 -1.49 1.49", "Ge -1.49 1.49 1.49", "Ge -1.49 -1.49 -1.49", "Ge 1.49 1.49 -1.49", "Ge 0.00 -2.88 0.00", "Ge 2.88 0.00 0.00", "Ge 0.00 0.00 2.88", "Ge 0.00 0.00 -2.88", "Ge 0.00 2.88 0.00", "Ge -2.88 0.00 0.00"]}, "Bader_charges_and_volumes_in_HSE06": "Cr +0.68 e and 13.5 Å³", "elastic_dipole_eV": {"HSE06": [6.1, 6.1, 6.1, 0.0, 0.0, 0.0], "DD-r²SCAN": [6.2, 6.2, 6.2, 0.0, 0.0, 0.0], "r²SCAN": [6.0, 6.0, 6.0, 0.0, 0.0, 0.0]}, "relaxation_volume_Å3": {"HSE06": 13.5, "DD-r²SCAN": 13.5, "r²SCAN": 13.5}, "relaxation_volume_with_the_Fermi_level_at_the_conduction_band_Å3": {"HSE06": 21.6, "DD-r²SCAN": 21.3, "r²SCAN": 21.0}, "slopes_of_the_formation_energy": {"meV_per_%_of_biaxial_strain": {"(0 0 1)": {"HSE06": -80, "DD-r²SCAN": -81, "r²SCAN": -79}}, "meV_per_%_of_strain_under_uniaxial_stress": {"[1 1 0]": {"HSE06": -39, "DD-r²SCAN": -40, "r²SCAN": -39}}}}], "agreement_of_the_methods": "Each of the defect's volumes and slopes has 3 methods. Of the 4 that aren't close to zero, they agree on every sign, and their range is a median 2% of the largest size.", "series_in_HSE06": {"hydrostatic_pressure": {"volume_change_%": [-1.5, 0.0, 1.5], "pressure_GPa": [1.13, 0.0, -1.04], "band_gap_eV": [0.796, 0.74, 0.686], "charge_+1": {"change_in_formation_energy_meV": [93, 0, -89], "the_same_at_the_conduction_band_meV": [148, 0, -143], "mean_distance_from_Cr_to_its_10_nearest_Ge_Å": [2.749, 2.762, 2.775]}}, "biaxial_strain_on_(0 0 1)": {"strain_%": [-2.0, -1.0, 0.0, 1.0, 2.0], "stress_GPa": [-3.05, -1.47, 0.0, 1.36, 2.62], "volume_change_per_unit_strain": 1.3, "band_gap_eV": [0.715, 0.735, 0.74, 0.598, 0.45], "rise_of_the_valence_top_beyond_its_mean_slope_meV": [101, 48, 0, 91, 179], "what_spin–orbit_coupling_would_add_to_that_rise_meV": [1, 0, 0, -35, -54], "charge_+1": {"change_in_formation_energy_meV": [260, 127, 0, 12, 21], "the_same_at_the_conduction_band_meV": [235, 122, 0, -130, -269], "mean_distance_from_Cr_to_its_10_nearest_Ge_Å": [2.74, 2.751, 2.762, 2.773, 2.785]}}, "uniaxial_stress_along_[1 1 0]": {"strain_%": [-1.0, 0.0, 1.0], "stress_GPa": [-1.42, 0.0, 1.35], "volume_change_per_unit_strain": 0.64, "band_gap_eV": [0.639, 0.74, 0.616], "rise_of_the_valence_top_beyond_its_mean_slope_meV": [68, 0, 44], "what_spin–orbit_coupling_would_add_to_that_rise_meV": [-27, 0, -12], "charge_+1": {"change_in_formation_energy_meV": [106, 0, 4], "the_same_at_the_conduction_band_meV": [5, 0, -120], "mean_distance_from_Cr_to_its_10_nearest_Ge_Å": [2.757, 2.762, 2.768]}}}, "run_times": ["HSE06 relaxation and search for lower states of the perfect supercell, in the DFT code (256 atoms): 84 s on one H200.", "HSE06 relaxation and search for lower states, in the DFT code (257 atoms): 87 s on one H200.", "HSE06 relaxations and searches for lower states under strain of the perfect supercell, in the DFT code, 3 runs (256 atoms): 146 to 266 s each on one H200.", "HSE06 relaxations and searches for lower states under strain, in the DFT code (257 atoms): 618 s on one H200.", "DD-r²SCAN relaxation and search for lower states of the perfect supercell, in the DFT code (256 atoms): 132 s on one H200.", "DD-r²SCAN relaxation and search for lower states, in the DFT code (257 atoms): 145 s on one H200.", "r²SCAN relaxation and search for lower states of the perfect supercell, in the DFT code (256 atoms): 295 s on 32 vCPUs (AMD EPYC).", "r²SCAN relaxation and search for lower states, in the DFT code (257 atoms): 649 s on 32 vCPUs (AMD EPYC)."]}